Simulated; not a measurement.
{"what": "One H atom of 25 eV hits a monolayer of WSe₂, along the normal, as an ion from a plasma would", "aimed_at": "point 1 of an evenly scattered sequence", "series": "Other records change one of the energy, the projectile, the angle, the aim and the surface.", "method": "Born–Oppenheimer dynamics on r²SCAN forces from plane-wave PAW DFT in VASP, at a cutoff of 400 eV, with the PAW files Se_GW, W_sv_GW and H_GW, the Γ point, Gaussian smearing of 0.08 eV and no dipole correction. Our script moved the atoms by velocity Verlet, with a varying time step. The slab was relaxed in r²SCAN, to forces of 0.03 eV/Å, and starts at rest, with no thermal or zero-point motion. The H arrives as a neutral atom with 25 eV far from the surface, and stands for an ion that has been neutralised on its way in. It starts spin-polarised, and the total spin is free to change. Atoms over 6.8 Å to the side of the first contact have a weak friction, which takes up what would have spread sideways, unless the projectile has touched them or they're off their sites. Spin-polarised states are tried as atoms come loose. They're also tried every 70 steps while a bond is broken. If a trial's state is lower, and the atom or group that gains the moment is loose, that gets the difference back as motion, having been pulled back by too high a state. Otherwise the difference is lost. Whatever comes clear of the slab is taken out of the cell, and its energy is corrected for the rest of its way by calculating it and the slab apart. The run ends 60 fs after the last atom had 1 eV or was on its way out, or at a limit of time or steps. It goes on for up to 510 fs after the hardest collision while a halogen, or a projectile heavier than He, is driven in and most of the energy is potential, since it may then rebound. If a bond has changed, or the slab has gained or lost an atom, it's then relaxed with its back held, which is a sudden quench.", "surface": "The sheet has the bulk crystal's lattice, and hangs free. For this impact it was repeated sideways, to 1.94 times the area. The cell is W₃₁Se₆₂, over 292 Å², and 3.3 Å thick.", "known_errors": "This is one trajectory, and no yield or mean. The first collision changes smoothly with the aim and the energy, but what leaves and what damage stays can change wholly with a shift of a few tenths of an Å, as a real surface's vibrations would bring. The surface is undamaged, where one under a plasma is soon disordered. The electrons stay in their ground state, so an ion's neutralisation energy and any heating of the electrons are left out. Along the part of its path that lies no more than 1 Å outside the slab, Lindhard and Scharff's formula puts the projectile's loss to them at 1.1 eV (4% of its energy), which is only a rough guide for so slow an atom, and ignores the slab's gap, which should lessen it. The usual cells' sizes and frictions were tested with the learned potential NEP89 and a ZBL repulsion, on 780 impacts of Ar at 25 to 75 eV on 13 surfaces, against cells of about 800 to 1,500 atoms, which for the amorphous ones were wider but no deeper. The projectile's fate was the same in 97%, and the energy that it kept differed by a mean 0.4% of the impact's. Where either cell lost an atom off its top, both lost as many in about 70%. The counts of broken bonds differed by 28% of their mean. The sheet has no substrate, which would stiffen it, and could catch or send back what passes through. This sort of impact hasn't been checked against measurements.", "depths": "Depths count down from the host's top, which is the highest atom of its own elements in the slab at rest, outside any loose molecule, and are negative above that. Bonds are judged by distance.", "first_atoms_near_the_line_of_flight_in_r²SCAN": [{"atom": "Se", "depth_Å": 0.0, "off_the_line_by_Å": 0.51, "bonded_to": "3 W", "its_shortest_bond_Å": 2.53, "Bader_charge_e": -0.57}, {"atom": "W", "depth_Å": 1.67, "off_the_line_by_Å": 1.48, "bonded_to": "6 Se", "its_shortest_bond_Å": 2.53, "Bader_charge_e": 1.14}, {"atom": "W", "depth_Å": 1.67, "off_the_line_by_Å": 1.98, "bonded_to": "6 Se", "its_shortest_bond_Å": 2.53, "Bader_charge_e": 1.14}, {"atom": "Se", "depth_Å": 3.33, "off_the_line_by_Å": 0.51, "bonded_to": "3 W", "its_shortest_bond_Å": 2.53, "Bader_charge_e": -0.57}], "outcome_in_r²SCAN": "The H is reflected, and keeps 23.28 eV (93.1% of its energy). Nothing else leaves within 80 fs. No bond is left broken or new.", "the_trajectory_in_r²SCAN": {"fs": 80, "steps": 132, "the_projectile's_greatest_depth_Å": -0.21, "its_closest_approaches_Å": {"Se": 0.74, "W": 2.17}, "what_came_clear": [{"what": "H", "through": "the top", "clear_after_fs": 16, "kinetic_energy_far_away_eV": 23.28, "degrees_from_the_normal": 57, "turned_by_degrees": 123, "cost_of_the_rest_of_its_way_when_taken_out_eV": 0.04}], "greatest_kinetic_energy_of_one_of_the_slab's_atoms_eV": {"Se": {"in_the_trajectory": 1.12, "from_a_head-on_collision_of_two_free_atoms": 1.24}, "W": {"in_the_trajectory": 0.19, "from_a_head-on_collision_of_two_free_atoms": 0.54}}, "where_the_energy_is_at_the_end_eV": {"the_motion_of_all_that_left": 23.28, "the_motion_of_all_that_stayed": 0.89, "potential_energy": 0.72, "taken_up_by_friction": 0.0, "lost_by_the_total's_error": 0.1}, "some_steps": {"columns": ["fs", "the projectile's depth, Å", "its kinetic energy, eV", "its nearest atom, Å", "the slab's kinetic energy, eV", "the potential energy, eV"], "rows": [[0.1, -3.11, 25.04, "Se 3.15", 0.0, -0.04], [1.0, -2.48, 25.07, "Se 2.53", 0.0, -0.07], [1.9, -1.85, 25.06, "Se 1.92", 0.0, -0.06], [2.9, -1.22, 24.36, "Se 1.32", 0.0, 0.62], [4.1, -0.54, 9.88, "Se 0.82", 0.14, 15.12], [5.2, -0.36, 23.24, "Se 1.29", 0.49, 1.2], [6.2, -0.28, 23.81, "Se 1.47", 0.5, 0.63], [7.4, -0.21, 5.48, "Se 0.78", 0.59, 18.95], [7.7, -0.24, 0.91, "Se 0.74", 0.84, 23.42], [8.9, -0.56, 22.29, "Se 1.30", 1.6, 1.04], [10.8, -1.24, 23.34, "Se 1.75", 1.58, 0.03], [13.6, -2.28, 23.37, "Se 2.41", 1.49, 0.05], [15.5, -2.97, 23.33, "Se 3.40", 1.42, 0.16], [56.0, null, null, null, 0.66, 0.96]]}}, "the_hardest_collision": {"about": "The step with the greatest force on the projectile, before anything had left. Its potential energy counts from the slab at rest and the projectile far away, and is a single point in each method on r²SCAN's structures.", "fs": 7.7, "depth_Å": -0.24, "nearest_atom": "Se", "distance_Å": 0.74, "r²SCAN_force_eV_per_Å": 110.8, "the_projectile's_kinetic_energy_eV": 0.91, "potential_energy_eV": {"r²SCAN": 23.42, "r²SCAN+rVV10": 23.4, "PBEsol": 23.52, "RPBE": 23.92, "HSE06": 23.59}, "the_methods'_spread": "0.52 eV, which is 2% of the impact's energy"}, "starting_structure": {"about": "36 atoms at and beneath the first contact, relaxed in r²SCAN. All places are in Cartesian Å, with x and y from the aim, and z from the host's top. The line of flight crosses x = y = 0 at z = 2.00.", "cell": [[11.55, -14.289, 0.0], [6.6, 17.147, 0.0], [0.0, 0.0, 17.3]], "r²SCAN_gap_on_these_k-points_eV": 2.23, "atoms": ["Se -0.51 -0.01 0.00", "Se 2.79 -0.01 0.00", "Se 1.14 2.85 0.00", "Se 1.14 -2.87 0.00", "Se -2.16 2.85 0.00", "Se -2.16 -2.87 0.00", "Se -3.81 -0.01 0.00", "Se 4.44 2.85 0.00", "Se 4.44 -2.87 0.00", "Se -0.51 5.70 0.00", "Se -0.51 -5.73 0.00", "Se 6.09 -0.01 0.00", "Se -5.46 2.85 0.00", "Se -5.46 -2.87 0.00", "W 1.14 0.94 -1.67", "W -0.51 -1.92 -1.67", "W -2.16 0.94 -1.67", "W 2.79 -1.92 -1.67", "W -0.51 3.80 -1.67", "W -3.81 -1.92 -1.67", "W 4.44 0.94 -1.67", "W 2.79 3.80 -1.67", "W 1.14 -4.78 -1.67", "W -2.16 -4.78 -1.67", "W -3.81 3.80 -1.67", "W -5.46 0.94 -1.67", "Se -0.51 -0.01 -3.33", "Se 2.79 -0.01 -3.33", "Se 1.14 2.85 -3.33", "Se 1.14 -2.87 -3.33", "Se -2.16 2.85 -3.33", "Se -2.16 -2.87 -3.33", "Se -3.81 -0.01 -3.33", "Se 4.44 2.84 -3.33", "Se 4.44 -2.87 -3.33", "Se -0.51 5.70 -3.33"]}, "run_times": ["r²SCAN relaxation in VASP (93 atoms): 1,131 s on 32 vCPUs (AMD EPYC).", "single points of a free atom or molecule in VASP, in several spin states (r²SCAN) (1 atoms): 30 s on 16 vCPUs (AMD EPYC).", "a leg of a r²SCAN trajectory in VASP, 3 runs (94 atoms): 1,678 to 7,779 s each on 32 vCPUs (AMD EPYC, Intel Xeon).", "single points in VASP (r²SCAN, r²SCAN+rVV10, PBEsol, RPBE), 2 runs (93 to 94 atoms): 369 to 1,330 s each on 32 vCPUs (AMD EPYC, Intel Xeon).", "single points of a free atom or molecule in VASP, in several spin states (r²SCAN, r²SCAN+rVV10, PBEsol, RPBE) (1 atoms): 65 s on 16 vCPUs (AMD EPYC).", "r²SCAN single point in VASP, with Bader's charges by critic2 (93 atoms): 375 s on 32 vCPUs (Intel Xeon).", "single points in VASP (r²SCAN, HSE06), 2 runs (93 to 94 atoms): 2,842 to 5,371 s each on 32 vCPUs (AMD EPYC, Intel Xeon).", "single points of a free atom or molecule in VASP, in several spin states (r²SCAN, HSE06) (1 atoms): 119 s on 16 vCPUs (AMD EPYC)."]}